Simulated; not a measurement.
{"material": "amorphous Ge₂₄Sb₁₇Si₁₄Se₂₂.₅Te₂₂.₅", "family": "chalcogenide glasses", "design": {"Ge": 24, "As": 0, "Sb": 17, "Si": 14, "Ga": 0, "chalcogens": {"Te": 50, "Se": 50}}, "nominal_atomic_percent": {"Ge": 24, "Sb": 17, "Si": 14, "Se": 22.5, "Te": 22.5}, "method": "One small cell of this glass, which a learned potential quenched from the melt. r²SCAN-D3 in the DFT code relaxed the atoms without spin, in a cell whose volume the potential had set, and HSE06 was run on the result. A gap lies between a cell's highest filled and lowest empty levels at Γ. The gap without tail states leaves about four orbitals per hundred atoms out of each band. The formation energy is from the elements' crystals, with no correction. The quench is many orders of magnitude faster than any real melt's, and the glass has no hydrogen or pores, so a deposited film may be denser or lighter. This composition may crystallise or unmix when it is really melted. In tests r²SCAN-D3 lowered the potential's resting cells by 20 to 75 meV/atom, so the potential's structures are approximate.", "check_against_measurements": "None of these values has been checked against measurements.", "atoms_in_the_cell": {"Ge": 19, "Sb": 14, "Se": 18, "Si": 11, "Te": 18}, "shows_crystalline_order": false, "formation_energy_ev_per_atom": -0.039, "r2scan_gap_ev": 0.657, "r2scan_gap_without_tail_states_ev": 1.252, "hse06_gap_ev": 0.954, "hse06_gap_without_tail_states_ev": 1.594, "relaxation": {"converged": true, "steps": 9, "energy_change_ev": -2.216, "largest_force_left_ev_per_angstrom": 0.051}, "structure_from_the_learned_potential": {"cubic_cell_side_angstrom": 13.553, "positions_angstrom": {"Ge": [[8.079, 1.298, 2.269], [11.545, 10.09, 1.913], [7.364, 7.255, 5.314], [11.161, 11.927, 3.588], [13.125, 6.064, 0.82], [12.228, 2.207, 9.859], [5.466, 5.916, 8.399], [6.394, 2.407, 8.979], [0.474, 7.85, 9.785], [4.317, 9.061, 12.331], [2.46, 7.372, 12.975], [4.46, 7.25, 10.379], [6.976, 4.631, 2.262], [5.208, 10.71, 5.084], [2.852, 3.992, 1.731], [8.227, 8.509, 3.357], [12.92, 1.812, 0.122], [5.648, 6.458, 1.23], [13.362, 2.1, 6.61]], "Sb": [[6.248, 0.864, 5.941], [2.772, 8.986, 8.888], [2.347, 0.99, 3.676], [8.22, 8.33, 12.844], [5.005, 3.382, 5.1], [0.829, 5.203, 9.549], [4.38, 13.352, 11.505], [5.139, 2.662, 2.278], [12.099, 7.305, 4.592], [8.852, 3.074, 11.98], [8.796, 1.773, 4.88], [13.543, 13.492, 4.971], [7.651, 4.509, 4.87], [6.407, 8.98, 1.462]], "Se": [[4.036, 12.858, 0.532], [2.496, 7.211, 3.389], [10.64, 6.527, 0.969], [12.654, 3.15, 2.324], [2.838, 5.537, 11.348], [0.388, 9.786, 1.956], [11.914, 8.349, 8.736], [0.209, 13.047, 0.809], [0.302, 11.462, 8.371], [8.217, 13.127, 10.199], [12.532, 9.812, 5.282], [7.306, 12.241, 0.319], [11.752, 0.169, 11.013], [10.334, 11.674, 7.705], [2.594, 10.449, 5.446], [5.355, 12.985, 3.969], [8.84, 3.402, 1.127], [10.378, 0.202, 1.793]], "Si": [[3.237, 6.299, 1.43], [2.196, 0.495, 1.107], [12.138, 10.239, 7.475], [6.72, 12.147, 11.643], [9.613, 0.562, 11.728], [1.617, 12.145, 6.577], [0.34, 7.622, 2.676], [8.599, 10.509, 6.761], [9.51, 12.665, 13.534], [1.153, 3.293, 3.283], [10.491, 8.035, 2.662]], "Te": [[0.867, 4.308, 5.581], [6.795, 9.749, 10.781], [4.069, 3.696, 8.313], [6.515, 6.037, 12.291], [4.912, 7.284, 6.211], [2.075, 2.606, 13.153], [2.712, 10.77, 11.085], [10.963, 2.55, 7.606], [8.864, 8.06, 7.285], [12.292, 4.379, 11.32], [10.835, 10.602, 12.96], [1.089, 1.646, 8.888], [6.318, 11.388, 7.549], [0.002, 8.157, 12.399], [6.034, 2.465, 11.783], [7.821, 4.692, 8.53], [8.61, 11.029, 4.244], [3.415, 13.491, 7.755]]}}, "structure_relaxed_by_dft": {"cubic_cell_side_angstrom": 13.553, "positions_angstrom": {"Ge": [[7.893, 1.25, 2.401], [11.456, 10.042, 1.988], [7.554, 7.036, 5.225], [11.047, 11.789, 3.767], [13.227, 5.668, 1.002], [12.231, 2.511, 9.822], [5.459, 6.01, 8.346], [6.231, 2.538, 9.216], [0.577, 7.926, 9.745], [4.584, 8.842, 12.17], [2.564, 7.413, 12.808], [4.277, 7.448, 10.057], [6.731, 4.513, 2.207], [5.242, 10.728, 4.918], [2.842, 3.996, 1.773], [8.323, 8.258, 3.185], [12.69, 2.112, 0.368], [5.682, 6.44, 1.08], [0.089, 2.11, 6.787]], "Sb": [[6.317, 0.934, 6.04], [2.687, 9.233, 8.735], [2.499, 0.944, 3.704], [8.367, 8.26, 12.683], [4.737, 3.222, 5.061], [0.897, 5.301, 9.436], [4.226, 13.188, 11.418], [5.031, 2.497, 2.126], [12.244, 7.307, 4.737], [8.449, 3.129, 12.221], [8.88, 1.945, 4.872], [0.171, 0.056, 5.059], [7.386, 4.375, 4.816], [6.515, 8.959, 1.285]], "Se": [[3.724, 12.646, 0.441], [2.597, 7.371, 3.213], [10.829, 6.306, 1.062], [12.694, 3.402, 2.614], [2.939, 5.565, 11.141], [0.277, 9.639, 1.902], [11.946, 8.419, 8.841], [13.427, 13.278, 0.888], [0.299, 11.593, 8.321], [8.134, 13.394, 10.191], [12.664, 9.85, 5.302], [7.161, 12.239, 0.213], [11.597, 0.599, 11.137], [10.239, 11.501, 7.743], [2.735, 10.633, 5.271], [5.619, 13.037, 4.018], [8.776, 3.461, 1.288], [10.11, 0.055, 1.96]], "Si": [[3.24, 6.272, 1.292], [1.989, 0.418, 1.143], [12.181, 10.256, 7.505], [6.711, 12.144, 11.512], [9.448, 0.687, 11.886], [1.795, 12.249, 6.559], [0.328, 7.454, 2.682], [8.606, 10.228, 6.748], [9.411, 12.623, 0.017], [1.26, 3.213, 3.414], [10.654, 7.867, 2.692]], "Te": [[1.15, 4.292, 5.694], [7.212, 9.805, 10.593], [4.077, 3.815, 8.252], [6.551, 6.011, 12.212], [5.089, 7.239, 6.007], [1.853, 2.583, 13.3], [2.75, 10.649, 11.199], [11.139, 2.599, 7.472], [9.121, 7.787, 7.152], [12.277, 4.805, 11.097], [10.806, 10.612, 13.028], [1.099, 1.669, 9.222], [6.339, 11.09, 7.438], [0.106, 8.19, 12.323], [5.72, 2.492, 12.085], [7.741, 4.837, 8.821], [8.542, 10.699, 4.199], [3.526, 0.059, 7.737]]}}, "run_times": ["a learned potential's quench at 0.5 K/ps in LAMMPS, 4 melts to a run, 4 runs (400 atoms): 4,286 to 5,919 s each on 4 vCPUs (AMD EPYC, Intel Xeon).", "a learned potential's quench of 6 small cells in LAMMPS (80 atoms): 245 s on 4 vCPUs (AMD EPYC).", "r²SCAN-D3 relaxation, 6 runs (78 to 82 atoms): 102 to 338 s each on 16 vCPUs (AMD EPYC, Intel Xeon).", "r²SCAN-D3 single point, 6 runs (78 to 82 atoms): 9 to 19 s each on 16 vCPUs (AMD EPYC, Intel Xeon).", "HSE06 single point, 6 runs (78 to 82 atoms): 27 to 67 s each on 16 vCPUs (AMD EPYC, Intel Xeon)."]}